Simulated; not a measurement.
{"step": "cyclo[CH(SiCl)CHCHCHCH]* → (Cp)* + SiCl*", "abbreviations": {"Cp": "cyclopentadienyl, C5H5"}, "face": "CoSi₂(110)", "method": "r²SCAN+rVV10 single points in two plane-wave PAW programs, our DFT code and VASP 6.6.1 (at 600 eV, mostly on its GW or hard potentials, with real-space projectors and from a rough start in RPBE), on a saddle and the minima on its two sides, as rev-vdW-DF2 made them from a learned potential's path. They share the slab of 90 atoms, the k-mesh and the smearing. Both values are without spin, so that they can be compared. rev-vdW-DF2 found no moment at the saddle, though r²SCAN may have a lower, magnetic state. The minima needn't be the lowest states of the reactants and products, and a star marks what is adsorbed. This tests the programs, and says nothing of the functional's own error.", "bonded": {"before": "Si to 1 Co and 1 Si; C to 1 Si; C to 1 Co (×2)", "top": "Si to 1 Co and 2 Si; C to 1 Si; C to 1 Co (×2)", "after": "Si to 2 Co and 4 Si; C to 1 Si; C to 1 Co (×2)"}, "top_above_the_minimum_before_it_eV": {"our DFT code": 0.468, "VASP": 0.478, "difference": "0.010 eV, 2.1% of their mean size"}, "top_above_the_minimum_after_it_eV": {"our DFT code": 1.19, "VASP": 1.191, "difference": "0.001 eV, 0.1% of their mean size"}, "run_times": ["r²SCAN+rVV10 single point on a slab in our DFT code, with a search for lower electronic states, 3 runs (102 atoms): 300 to 571 s each on 16 vCPUs (Intel Xeon)."]}